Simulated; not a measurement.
{"reaction": "Ru(C2H5)Cp(CO) + HF → RuH(C2H5)CpF(CO)", "what": "Oxidative addition in the gas: the metal inserts into the F–H bond of HF.", "abbreviations": {"Cp": "cyclopentadienyl, C5H5"}, "about": "One reaction of two uncharged molecules in the gas. The first is a precursor for atomic layer or chemical vapour deposition, a fragment of one or the product of its earlier exchanges, and the other a co-reactant, etchant, by-product or radical that it may meet. Such reactions run where doses overlap, and are only analogues of those on a surface. The reaction was listed by rule, so the same pair may react faster in another way, and its molecules may never have been made. Each is taken as a monomer, though some, such as BH3 and many of Al's, dimerise. Formulas show which atoms are joined, and no multiple bonds.", "method": {"program": "PySCF 2.15.1, in Gaussian basis sets with density fitting. Elements beyond Kr have scalar-relativistic core potentials, and lighter ones no relativity.", "search": "The learned potential OrbMol-v2 searched each molecule's shapes, conformers and spins. It sought the path from random guesses with the bonds half made, and by drawing the free molecules together, and followed each saddle down on both sides. Isomers of one complex are taken to interconvert freely.", "structures": "The lowest few forms of each molecule and the lowest path's saddles were relaxed in ωB97X-D3(BJ), in def2-TZVP with def2-SVP on C and H. So were that path's intermediates, and the reactants' complex and the deepest one where the potential binds them by over 34 kJ/mol, in one whole spin. That functional also gave the harmonic vibrations (by finite differences), the dipoles, the Mayer bond orders and the Hirshfeld charges, whose free atoms are spherical, spin-restricted Hartree–Fock ones.", "energies": "Single points on those structures in def2-TZVPD, with no counterpoise correction. ωB97M-V is the main method, and each molecule has the spin that is lowest in it. Open shells are unrestricted, and so is a singlet saddle, pair's complex or molecule with a partly filled d shell, where ωB97X-D3(BJ) finds that lower. Those states were tested for stability only in that functional, from which the others start. The d⁰ molecules of Cr, Ru and Os were tested too, unless a doubt says otherwise, but are taken as open shells only where all four functionals prefer that by 8 kJ/mol or more, since exact exchange favours it. Other singlet molecules are restricted and untested. r²SCAN has no exact exchange, and usually puts barriers too low. Spin–orbit coupling is left out, but for the levels of free O, OH and halogen atoms, which are from separate first-order PBE0 runs in our DFT code.", "thermal_terms": "Ideal gases at 1 bar, of rigid rotors with unscaled harmonic vibrations, each in one conformer. The entropy of modes under about 100 cm⁻¹ is damped by Grimme's formula. All the methods share these terms.", "rates": "Transition-state theory from the free reactants over each saddle, with Eckart's tunnelling. That is in series with their meeting, as hard spheres 5 Å across, and with the products' parting, by detailed balance with such a meeting (or for a single product, with its falling apart at kT/h). They're forward rates, in the limit of high pressure, with any complex in a steady state. An error of 10 kJ/mol changes one eightfold at 300 °C. The shared entropies' error can be tenfold too, and isn't in the spread."}, "known_errors": ["Against measurements on small molecules, ωB97M-V missed three of our five marks. Its reaction enthalpies are off by 7 kJ/mol on average (8%) in 27 cases with no transition metal, which passed, and by 20 (24%) in 14 with one, which missed. Its 16 rates of abstraction are off threefold on average, which passed. Its 12 other rates are off twentyfold, and their changes between like cases by 106%, which missed. The worst are its only two of transition metals: Ti(NMe2)4 with NH3 is ten million times too slow, for no known reason, and Fe(CO)4 with H2, which changes spin, 20,000 times too fast. Its 20 activation energies are off by 7 kJ/mol (42%), which missed. In that order CCSD(T), which lacks that Ti case, is off by 6%, 16%, elevenfold, eightfold and 21%. Four more cases have no calculated rate. Nearly all the rates are of silanes and germanes, and none is of Mo, W, Ru, Rh or Ir, nor of an exchange between centres, a silylation, an addition to an oxo or a transfer of O.", "In 47 random cases with a rate, most of them small, a separate search from other random starts gave one over ten times higher in 1 (2%), by 300,000 times, and over ten times lower in 2.", "DFT refines only the potential's lowest saddle for a stage, unless that fails. "], "molecules": {"Ru(C2H5)Cp(CO)": {"spin": "singlet", "charges_e": ["Ru +0.29"], "dipole_D": 2.5, "symmetry_number": 1}, "HF": {"spin": "singlet", "reacting_bonds": ["F–H 0.93 Å, order 0.97"], "charges_e": ["F -0.22"], "dipole_D": 1.9, "symmetry_number": 1}, "RuH(C2H5)CpF(CO)": {"search": "This form is from a further search, which made its ligands change places. It's 4 kJ/mol under the first search's in ωB97M-V, from which the path was sought.", "spin": "singlet", "reacting_bonds": ["Ru–F 2.00 Å, order 0.67", "Ru–H 1.56 Å, order 0.77"], "charges_e": ["Ru +0.42"], "dipole_D": 4.8, "symmetry_number": 1}}, "the_parted_bond_in_the_product": "F–H 3.25 Å, order 0.00", "reaction_enthalpy_at_298_K_kJ_mol": {"ωB97M-V": 31.9, "PW6B95-D3(BJ)": 37.1, "PBE0-D3(BJ)": 36.8, "r²SCAN-D4": 4.0, "range": "33.1 kJ/mol, 121% of their mean size", "signs": "agree"}, "of_which_zero_point_kJ_mol": 7.9, "reaction_entropy_at_298_K_J_mol_K": -135.7, "ωB97M-V_reaction_free_energy_at_1_bar_kJ_mol": {"100 °C": 82.9, "200 °C": 96.9, "300 °C": 110.9, "400 °C": 124.9}, "paths": [{"whole_spin": "singlet", "tries": 184, "path": "The lowest found. A lower one may exist.", "stages": [{"saddle_between": "the reactants' complex and the product, by descents on the potential, whose saddle is like this one", "imaginary_mode_cm-1": "1039i", "enthalpy_over_the_free_reactants_at_298_K_kJ_mol": {"ωB97M-V": 86.3, "PW6B95-D3(BJ)": 88.0, "PBE0-D3(BJ)": 84.4, "r²SCAN-D4": 53.9, "range": "34.1 kJ/mol, 44% of their mean size", "signs": "agree"}, "of_which_zero_point_kJ_mol": 1.0, "entropy_at_298_K_J_mol_K": -136.6, "parting": ["F–H 1.35 Å, order 0.28"], "forming": ["Ru–F 2.13 Å, order 0.45", "Ru–H 1.61 Å, order 0.59"], "charge_on_the_first_reactants_atoms_e": 0.22, "structure_Å": "Ru 0.00 0.00 0.00; C -0.09 0.80 -1.96; H 0.02 1.89 -1.90; H -1.08 0.59 -2.39; C 1.04 0.23 -2.81; H 1.11 0.76 -3.77; H 2.01 0.35 -2.30; H 0.90 -0.84 -3.03; C -1.07 -1.40 1.30; H -1.59 -1.07 2.20; C -1.63 -1.44 -0.03; H -2.65 -1.18 -0.30; C -0.63 -1.99 -0.90; H -0.74 -2.14 -1.97; C 0.54 -2.22 -0.14; H 1.49 -2.58 -0.53; C 0.27 -1.87 1.22; H 0.97 -1.96 2.05; C -0.86 1.56 0.49; O -1.43 2.51 0.80; F 1.94 0.86 0.00; H 1.11 0.56 1.02"}], "lowest_complexes_found": [{"what": "the reactants' complex", "enthalpy_over_the_free_reactants_at_298_K_kJ_mol": {"ωB97M-V": -34.9, "PW6B95-D3(BJ)": -32.4, "PBE0-D3(BJ)": -35.0, "r²SCAN-D4": -37.1, "range": "4.7 kJ/mol, 13% of their mean size", "signs": "agree"}, "entropy_at_298_K_J_mol_K": -128.4, "parting": ["F–H 0.95 Å, order 0.89"], "forming": ["Ru–F 3.33 Å, order 0.00", "Ru–H 2.40 Å, order 0.05"], "charge_on_the_first_reactants_atoms_e": 0.11}]}], "rates": {"°C": [100, 200, 300, 400], "log10_rate_constant_cm3_per_molecule_and_s": {"ωB97M-V": [-25.3, -22.7, -21.0, -19.7], "PW6B95-D3(BJ)": [-25.6, -22.9, -21.1, -19.9], "PBE0-D3(BJ)": [-25.0, -22.5, -20.8, -19.6], "r²SCAN-D4": [-20.8, -19.1, -18.0, -17.2], "range": [4.8, 3.8, 3.1, 2.7]}, "ωB97M-V_log10_chance_per_collision": [-16.0, -13.5, -11.8, -10.6], "ωB97M-V_limited_at_300_°C_by": "a saddle", "ωB97M-V_tunnelling_factor_at_the_highest_saddle": [2.1, 1.6, 1.4, 1.3]}, "doubts": ["A single product has to lose its energy in collisions, so at a reactor's low pressure the rate can be far lower, or the product may fall apart in another way.", "Some of these results are doubtful; see the notes after them."], "notes_on_the_results": {"doubts": ["In ωB97X-D3(BJ) RuH(C2H5)CpF(CO) has a singlet form at least 66 kJ/mol lower, in which a new C–H bond has formed and a ligand has left the Ru, so it may not last.", "On the potential the singlet saddle's descent towards the reactants stops in a strained form, about 41 kJ/mol over them. The way between the two wasn't sought, so the barrier may be higher.", "The product's values are for its lowest isomer, whose new ligands are 132° apart. The path may end in a higher isomer that has them side by side, and no way between the two was sought."]}, "run_times": ["search over shapes, conformers and spins, with the learned potential OrbMol-v2, 3 runs (2 to 22 atoms): 12 to 142 s each on 4 vCPUs (AMD EPYC, Intel Xeon).", "ωB97X-D3(BJ) relaxations and vibrations, and single points in four functionals, in PySCF, 2 runs (20 to 22 atoms): 1,433 to 9,386 s each on 8 vCPUs (AMD EPYC).", "ωB97X-D3(BJ) relaxations and vibrations, and single points in four functionals, in PySCF (2 atoms): 10 s on 4 vCPUs (AMD EPYC).", "search for a reaction's path, with the learned potential OrbMol-v2, 2 runs (22 atoms): 824 to 825 s each on 16 vCPUs (AMD EPYC).", "ωB97X-D3(BJ) saddle search and vibrations, and single points in four functionals, in PySCF (22 atoms): 3,140 s on 8 vCPUs (AMD EPYC).", "ωB97X-D3(BJ) relaxation of a complex, its vibrations, and single points in four functionals, in PySCF (22 atoms): 4,007 s on 8 vCPUs (AMD EPYC).", "search for forms with the ligands in other places, with the learned potential OrbMol-v2 (22 atoms): 50 s on 4 vCPUs (Intel Xeon).", "ωB97X-D3(BJ) relaxations and vibrations, and single points in four functionals, in PySCF (22 atoms): 2,097 s on 16 vCPUs (AMD EPYC)."]}